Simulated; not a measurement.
{"material": "P-62m SrAs(10-10) on C2/m SrBi₂O₄(100)", "family": "junctions of semiconductors and insulators", "design": {"substrate": "SrBi2O4", "film": "SrAs", "fit": 1}, "method": "One abrupt interface between two stoichiometric slabs in vacuum, at 0 K, with the film strained to the substrate. Indices are on the axes of each space group's standard setting. Each crystal was relaxed beforehand in r²SCAN+rVV10 in VASP. The learned potential PET-MAD ranked its faces and endings, and with D3 chose the arrangement, and but for magnetic metals and some other magnets set the film's thinning and inner displacements and each slab's far face, which DFT holds as they are. r²SCAN+rVV10 in our DFT code (PAW, 480 eV, dipole correction) relaxed up to 6 Å on each side of the interface, and the same atoms of each slab alone, for up to three pairs of endings. The values are those of the pair with the highest work of separation less the cost of its two cuts, which is the potential's less what the bare slabs gain in DFT. Band edges are those of the unstrained bulk crystals in HSE06, plus any spin–orbit shift from r²SCAN in VASP, lined up by the atoms' potentials in each slab's middle, and followed to the interface along any field there.", "check_against_measurements": {"summary": "The valence offsets were compared with published measurements on 103 pairs, whatever face was measured, and the conduction offsets on 40, many of them derived from measured gaps. They were 0.91 and 0.93 eV off (root mean square). Half of the valence offsets were within 0.38 eV, but 19 missed by over 1 eV, and the worst by 3.9 eV. Sorted afterwards, those with a face that is said to be made neutral by a partly filled plane, or with a warning of a field, did no better than predicting no change, and those with a gap of over 6 eV were about 1.2 eV off. The work and the dipole are unchecked. About a fifth of the library was added after this comparison: most of its magnets, ordered alloys and semimetals, every crystal of over 24 atoms, and those with Pr, Nd or a noble gas.", "properties": {"valence offset": {"bar": "missed, with a mean error in a change of 0.92 eV, against a bar of 0.35 and 1.76 for predicting no change", "least_change_taken_as_resolved": "0.95 eV"}, "conduction offset": {"bar": "missed, with a mean error in a change of 0.70 eV, against a bar of 0.35 and 1.42 for predicting no change", "least_change_taken_as_resolved": "0.95 eV"}}}, "known_limit": "Our DFT code often warns that a k-mesh, which is shifted off Γ, lacks the crystal's symmetry. For 107 bulk crystals with that warning, the HSE06 gaps were within 0.1 eV of VASP's. Its effect on the slabs is untested.", "warnings": ["Nothing tests how far the two crystals would react in time, or whether this interface could be grown. Other faces, endings or oxygen contents can give very different values."], "substrate": {"formula": "SrBi2O4", "space_group": "C2/m", "lattice_lengths_A": [19.207, 4.337, 6.036], "face": "(100)", "cells_in_the_ending": 1, "outer_planes_before_relaxing": "BiO₂, Bi at 0.4 Å, O at 1.9 Å, O at 2.5 Å", "on_the_relaxed_bare_face": "each element's outermost atom lies at a depth of 0.0 Å for Bi, 0.3 Å for O and 3.1 Å for Sr", "hse06_gap_eV": 3.53, "r2scan_rvv10_gap_without_spin_orbit_coupling_eV": 2.99, "spin_orbit_coupling_included": true, "bare_ionisation_energy_eV": 5.38, "bare_electron_affinity_eV": 1.85}, "film": {"formula": "SrAs", "space_group": "P-62m", "lattice_lengths_A": [8.263, 8.263, 6.242], "face": "(10-10)", "cells_in_the_ending": 1, "outer_planes_before_relaxing": "SrAs₂, Sr at 0.3 Å, Sr₂As₂ at 2.5 Å", "on_the_relaxed_bare_face": "each element's outermost atom lies at a depth of 0.0 Å for Sr and 0.1 Å for As", "note": "The lattice lengths are the unstrained crystal's, and the bare levels the strained film's.", "hse06_gap_eV": 0.57, "r2scan_rvv10_gap_without_spin_orbit_coupling_eV": 0.3, "spin_orbit_coupling_included": true, "bare_ionisation_energy_eV": 3.3, "bare_electron_affinity_eV": 2.72}, "fit": "1 cell of SrAs(10-10) on 2 of SrBi₂O₄(100), with [0001] along [001], in 52.4 Å² and 104 atoms; the film is strained by +5.0% and −3.3% in the plane and −0.8% along its normal", "values": {"valence_offset_eV": 2.23, "conduction_offset_eV": -0.73, "work_of_separation_J_per_m2": 0.77, "shortest_distance_across_A": 2.51, "interface_dipole_eV": 0.14, "alignment": "straddling (type I), with the lower conduction edge in SrAs and the higher valence edge in SrAs"}, "standard_errors": {}, "definitions": {"valence_offset_eV": "The film's valence edge less the substrate's.", "conduction_offset_eV": "The film's conduction edge less the substrate's.", "work_of_separation_J_per_m2": "The energy to part the interface into two relaxed slabs, with the film still strained.", "shortest_distance_across_A": "The shortest distance between an atom of the substrate and one of the film.", "interface_dipole_eV": "How far joining raises the film's levels against the substrate's, from where a common vacuum level puts them."}, "search": ["the learned potential PET-MAD, with D3's dispersion, relaxed 32 placings, and has a work of separation of 0.85 J/m² for this one", "SrBi₂O₄ ends, before relaxing and in one cell of its face, in BiO₂, Bi at 0.4 Å, O at 1.9 Å, O at 2.5 Å", "SrAs ends, before relaxing and in one cell of its face, in SrAs₂, Sr at 0.3 Å, Sr₂As₂ at 2.5 Å"], "other_endings": [], "bonding": "shortest distance across 2.51 Å (Sr–O, the film's atom first); contacts within 1.17 times their covalent radii and 0.7 Å of both atoms' shortest: Sr–O 3.8 per nm² at 2.51–2.53 Å", "structure": {"cell_A": [[0.0, 6.036, 0.0], [-8.675, 0.0, 0.0], [0.0, 0.0, 60.48]], "symbols": "Bi O O Bi O O Sr Sr O O Bi O O Bi Bi O O Bi O O Sr Sr O O Bi O O Bi Bi O O Bi O O Sr Sr O O Bi O O Bi Bi O O Bi O O Sr Sr O O Bi O O Bi Sr As As Sr Sr Sr As As Sr As As Sr Sr As As Sr Sr Sr As As Sr As As Sr Sr As As Sr Sr Sr As As Sr As As Sr Sr As As Sr Sr Sr As As Sr As As Sr", "substrate_atoms": 56, "positions_from_the_learned_potential_A": [[-2.17, 3.1, 7.84], [-4.33, 3.73, 8.14], [-2.17, 5.21, 8.18], [-4.34, 5.89, 8.26], [-2.17, 2.38, 9.73], [-8.67, 5.84, 10.28], [-4.34, 3.43, 10.9], [-2.17, 0.56, 11.42], [-2.17, 4.19, 12.05], [-4.34, 1.6, 12.59], [-2.17, 4.11, 14.06], [-4.34, 4.8, 14.21], [-2.17, 0.24, 14.21], [-0.0, 0.89, 14.5], [-4.34, 3.79, 17.39], [-2.17, 4.43, 17.67], [-4.34, 5.92, 17.68], [-2.17, 0.56, 17.83], [-0.0, 3.08, 19.3], [-2.18, 0.47, 19.84], [-2.18, 4.07, 20.43], [-4.34, 1.23, 20.96], [-4.04, 4.97, 21.8], [-2.32, 2.11, 22.28], [-8.48, 4.75, 23.54], [-2.07, 5.35, 24.41], [-4.29, 0.86, 24.36], [-2.05, 1.5, 24.19], [-6.51, 3.1, 7.84], [-8.67, 3.73, 8.14], [-6.5, 5.21, 8.18], [-0.0, 5.89, 8.26], [-6.5, 2.38, 9.73], [-4.34, 5.84, 10.28], [-8.67, 3.43, 10.9], [-6.5, 0.56, 11.42], [-6.51, 4.19, 12.05], [-8.67, 1.6, 12.59], [-6.51, 4.11, 14.06], [-8.67, 4.8, 14.21], [-6.51, 0.24, 14.21], [-4.34, 0.89, 14.5], [-8.67, 3.79, 17.39], [-6.51, 4.43, 17.67], [-8.67, 5.92, 17.68], [-6.51, 0.56, 17.83], [-4.34, 3.08, 19.3], [-6.5, 0.47, 19.85], [-6.5, 4.13, 20.45], [-0.02, 1.19, 20.9], [-0.11, 4.8, 21.55], [-6.41, 2.41, 22.15], [-4.4, 4.78, 23.76], [-6.43, 5.54, 23.2], [-0.02, 0.9, 23.5], [-6.63, 1.54, 24.0], [-0.5, 1.52, 52.64], [-2.91, 5.78, 52.53], [-2.91, 3.3, 52.54], [-5.63, 4.54, 52.46], [-1.27, 4.54, 50.23], [-4.23, 1.52, 50.29], [-7.25, 0.27, 50.43], [-7.25, 2.78, 50.42], [-5.87, 4.55, 48.08], [-2.92, 5.82, 47.95], [-2.96, 3.27, 47.94], [-0.13, 1.53, 47.82], [-4.46, 1.53, 45.71], [-7.26, 5.82, 45.58], [-7.29, 3.27, 45.58], [-1.54, 4.55, 45.44], [-5.64, 4.54, 43.21], [-8.58, 1.52, 43.21], [-2.94, 0.27, 43.21], [-2.92, 2.77, 43.21], [-1.54, 4.55, 40.98], [-7.26, 5.82, 40.85], [-7.29, 3.27, 40.84], [-4.46, 1.53, 40.72], [-0.13, 1.53, 38.61], [-2.92, 5.82, 38.48], [-2.96, 3.27, 38.48], [-5.87, 4.55, 38.34], [-1.3, 4.54, 36.11], [-4.24, 1.52, 36.11], [-7.28, 0.27, 36.11], [-7.25, 2.77, 36.11], [-5.87, 4.55, 33.88], [-2.92, 5.82, 33.75], [-2.96, 3.27, 33.75], [-0.13, 1.53, 33.62], [-4.46, 1.53, 31.51], [-7.26, 5.82, 31.38], [-7.29, 3.27, 31.38], [-1.54, 4.55, 31.24], [-5.62, 4.54, 29.09], [-8.6, 1.53, 29.02], [-2.92, 0.28, 28.97], [-2.91, 2.78, 28.95], [-1.46, 4.58, 26.7], [-7.32, 5.78, 26.8], [-7.29, 3.33, 26.79], [-4.75, 1.47, 26.72]], "relaxed_positions_A": [[-2.17, 3.1, 7.84], [-4.33, 3.73, 8.14], [-2.17, 5.21, 8.18], [-4.34, 5.89, 8.26], [-2.17, 2.38, 9.73], [-8.67, 5.84, 10.28], [-4.34, 3.43, 10.9], [-2.17, 0.56, 11.42], [-2.17, 4.19, 12.05], [-4.34, 1.6, 12.59], [-2.17, 4.11, 14.06], [-4.34, 4.8, 14.21], [-2.17, 0.24, 14.21], [0.0, 0.89, 14.5], [-4.34, 3.79, 17.39], [-2.17, 4.43, 17.67], [-4.34, 5.92, 17.68], [-2.17, 0.56, 17.83], [0.0, 3.08, 19.3], [-2.18, 0.48, 19.83], [-2.17, 4.07, 20.46], [-4.35, 1.24, 21.01], [-4.06, 4.96, 21.78], [-2.3, 2.12, 22.26], [-8.48, 4.74, 23.56], [-2.08, 5.35, 24.39], [-4.28, 0.86, 24.3], [-2.05, 1.49, 24.18], [-6.51, 3.1, 7.84], [-8.67, 3.73, 8.14], [-6.5, 5.21, 8.18], [-0.0, 5.89, 8.26], [-6.5, 2.38, 9.73], [-4.34, 5.84, 10.28], [-8.67, 3.43, 10.9], [-6.5, 0.56, 11.42], [-6.51, 4.19, 12.05], [-8.67, 1.6, 12.59], [-6.51, 4.11, 14.06], [-8.67, 4.8, 14.21], [-6.51, 0.24, 14.21], [-4.34, 0.89, 14.5], [-8.67, 3.79, 17.39], [-6.51, 4.43, 17.67], [-8.67, 5.92, 17.68], [-6.51, 0.56, 17.83], [-4.34, 3.08, 19.3], [-6.5, 0.49, 19.84], [-6.5, 4.15, 20.5], [-0.01, 1.2, 20.94], [-0.1, 4.8, 21.56], [-6.44, 2.39, 22.14], [-4.41, 4.78, 23.75], [-6.43, 5.5, 23.16], [-0.03, 0.89, 23.49], [-6.64, 1.53, 24.01], [-0.52, 1.53, 52.65], [-2.92, 5.79, 52.54], [-2.92, 3.3, 52.55], [-5.64, 4.54, 52.47], [-1.28, 4.55, 50.23], [-4.24, 1.53, 50.29], [-7.26, 0.27, 50.43], [-7.27, 2.79, 50.43], [-5.89, 4.55, 48.08], [-2.93, 5.83, 47.95], [-2.97, 3.28, 47.95], [-0.14, 1.54, 47.82], [-4.48, 1.54, 45.71], [-7.27, 5.83, 45.58], [-7.3, 3.28, 45.59], [-1.55, 4.56, 45.45], [-5.65, 4.54, 43.22], [-8.59, 1.53, 43.22], [-2.95, 0.28, 43.22], [-2.93, 2.78, 43.22], [-1.55, 4.55, 40.98], [-7.27, 5.83, 40.85], [-7.31, 3.28, 40.85], [-4.48, 1.54, 40.72], [-0.14, 1.54, 38.61], [-2.93, 5.83, 38.48], [-2.97, 3.28, 38.49], [-5.89, 4.56, 38.35], [-1.31, 4.54, 36.12], [-4.26, 1.53, 36.12], [-7.29, 0.28, 36.12], [-7.27, 2.78, 36.12], [-5.89, 4.55, 33.88], [-2.93, 5.83, 33.75], [-2.97, 3.28, 33.75], [-0.14, 1.54, 33.62], [-4.48, 1.54, 31.51], [-7.27, 5.83, 31.38], [-7.3, 3.28, 31.39], [-1.55, 4.56, 31.25], [-5.66, 4.54, 29.08], [-8.61, 1.54, 29.01], [-2.94, 0.27, 28.97], [-2.94, 2.8, 28.95], [-1.46, 4.58, 26.71], [-7.33, 5.8, 26.74], [-7.28, 3.31, 26.75], [-4.73, 1.47, 26.71]], "largest_force_eV_per_A": 0.065}, "run_times": ["structure search with the learned potential PET-MAD and D3 (104 atoms): 205 s on 16 vCPUs (AMD EPYC).", "r²SCAN+rVV10 potentials and edges of a bulk crystal in our DFT code, 2 runs (12 to 14 atoms): 8 to 9 s each on 16 vCPUs (AMD EPYC).", "HSE06 band edges of a bulk crystal in our DFT code, 2 runs (12 to 14 atoms): 13 to 22 s each on 16 vCPUs (AMD EPYC).", "r²SCAN+rVV10 relaxation of a slab in our DFT code, 3 runs (48 to 104 atoms): 87 to 762 s each on 16 vCPUs (Intel Xeon).", "r²SCAN+rVV10 single point of a slab in our DFT code, 3 runs (48 to 104 atoms): 27 to 235 s each on 16 vCPUs (AMD EPYC, Intel Xeon)."]}